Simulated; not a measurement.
{"formula": "Ca2Sc3Bi4", "space_group": "P2_1/c", "property": "orbital make-up of the electronic states", "method": {"name": "r²SCAN+rVV10, with Löwdin's projections of the states", "program": "our DFT code", "known_error": "In our tests on 61 crystals, our DFT code and VASP agreed within 0.05 eV on a centre and 1 point on a share nine times in ten, but another choice of orbitals often changes a share by 10 to 60% of itself, and typically moves a centre by 0.1 eV, or by 0.3 for an early metal's d and 0.7 for a metal's p."}, "notes": ["Our DFT code projects the states on free atoms' orbitals, made orthogonal by Löwdin's method, and our own script averages over energy, so counts and shares are approximate.", "A shell's centre is the mean energy of the middle 80% of its filled states, over all its element's atoms, and its marks are the means around their 10% and 90% points. Its count includes its share of the bonds, so a formally empty shell has one too.", "Energies are from the Fermi level, and states are counted down to −17 eV. A shell may have gaps between its marks, so its centre is a mean and needn't be a level. Weight in a distant band can pull a mark far out, and the centre too.", "Densities of states are of both spins, and are converged to about 5%, except beside narrow peaks and in dips. Those at the Fermi level are averaged over about 0.1 eV, so beside a steep edge they take in its tail.", "The rest of the states lies in shells that aren't named, such as most elements' outer s, or in no orbital, as between the atoms. Most metals' empty p shells aren't projected on, so their neighbours' counts and shares take in part of that weight.", "The empty d shell of Ca is projected on for the shares, and not for the counts.", "The d shells of Ca and Sc are wide enough to take in part of the neighbours' states, so their weight in the filled states and at the Fermi level can be too high.", "These states are calculated without spin–orbit coupling, which would split Bi 6p."], "caution": "The crystal's structure or ground state is in some doubt; see the notes after the results.", "values": {"filled_shells": {"Sc 3d": {"electrons_per_atom": 1.8, "centre_eV": -2.16, "lower_mark_eV": -6.1, "upper_mark_eV": -0.3}, "Bi 6s": {"electrons_per_atom": 1.7, "centre_eV": -11.41, "lower_mark_eV": -12.1, "upper_mark_eV": -9.9}, "Bi 6p": {"electrons_per_atom": 4.3, "centre_eV": -2.95, "lower_mark_eV": -4.6, "upper_mark_eV": -1.4}}, "states_at_the_fermi_level_per_eV_per_atom": 0.41, "mean_states_per_eV_per_atom_in_ranges_from_the_fermi_level": {"−1.5 to 0 eV": 0.31, "−0.3 to 0 eV": 0.37, "0 to 0.3 eV": 0.79, "0 to 1.5 eV": 1.0}, "shares_at_the_fermi_level_percent": {"Sc 3d": 74, "Ca 3d": 12, "Bi 6p": 6, "Bi 6s": 1, "the rest": 8}, "states_at_the_fermi_level_per_eV_per_atom_of_its_element": {"Ca 3d": 0.22, "Sc 3d": 0.91, "Bi 6s": 0.005, "Bi 6p": 0.051}}, "structure": {"cell": {"a": 8.186, "b": 8.126, "c": 8.114, "beta": 113.89}, "sites": [["Ca", "4e", 0.3122, 0.1774, 0.456], ["Sc", "2a", 0, 0, 0], ["Sc", "4e", 0.2492, 0.6462, 0.2551], ["Bi", "4e", 0.0005, 0.6527, 0.8515], ["Bi", "4e", 0.4049, 0.5467, 0.668]], "relaxed_in": "r²SCAN+rVV10", "starting_structure": "a guess, made by putting other elements into another crystal's structure, and relaxing or resizing it with learned potentials"}, "ground_state": {"method": "r²SCAN+rVV10", "program": "our DFT code", "energy_above_hull_meV_per_atom": 0, "magnetic_order": "ferromagnetic"}, "notes_on_the_results": {"notes": ["Within 1.5 eV of the Fermi level the density of states, per eV and atom and averaged over about 0.1 eV, is highest (1.34) at the upper end of that range. Within 1.5 eV of the Fermi level it is lowest (0.042) at −0.45 eV.", "The remaining notes are on the crystal's structure and ground state.", "DFT often gives a metal weak moments that the real one lacks, so this one's may not be real."]}, "run_times": {"this_property": ["Our DFT code, r²SCAN+rVV10 single point with density of states, 2 runs (18 atoms, 5×5×5 k-mesh, 648-point k-mesh for the density of states, spin-polarised): 4.3 to 4.6 min each on 16 vCPUs (AMD EPYC).", "Of these, the runs added for the analysis of the shells (methods run: r²SCAN+rVV10) used 73 vCPU-minutes.", "Of these, the runs added for the analysis of the Fermi level (methods run: r²SCAN+rVV10) used 68 vCPU-minutes.", "A calculation may also rest on runs that weren't added for it."]}}